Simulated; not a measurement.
{"series": "Adsorption of Hf(NMe2)4 on monoclinic ZrO₂(001)", "what_changes": "how the surface is ended", "about": "These values are gathered from the members' own records, and the series may have further members that aren't given here. A pair of members is compared in the methods that have both. The methods disagree on it if two put it in opposite orders, each by more than any stated margin, and it's otherwise too close to tell if one is within that margin. Signs are counted likewise. A percentage is null where the mean size is within the margin. Agreement between methods doesn't show that they're right.", "quantities": [{"quantity": "adsorption energy, in eV", "methods_and_checks": ["Plane-wave PAW DFT, with one adsorbate in a periodic slab's cell. A learned potential proposed the poses, r²SCAN+rVV10 relaxed the best, and the other functionals took its lowest structure, which they relaxed again on metals and left as it was elsewhere, so another form may be lower in them. Each value is for the lowest structure found in which the adsorbate stays whole, counted from the clean slab and the free adsorbate, and is negative for binding. A member that reacted in every start, or in effect in its lowest structure, is missing. Reactions weren't searched for and no barrier was calculated, so a member with no remark on a lower product may be only metastable too. Members can also differ in their cell, as each one's coverage shows, and unlike surfaces in their slab's thickness and in how fully they're ended."], "members": [{"member": "bare monoclinic ZrO₂(001)", "note": "0.9 per nm²; N bonded to the surface's Zr at 2.17 Å, with 1 Hf–N bond much stretched; counted from another form of the clean slab, 0.32 eV below its first in r²SCAN+rVV10; its class is unchecked against measurements; its own record has a doubt", "r²SCAN+rVV10": -4.7, "rev-vdW-DF2": -4.03, "RPBE-D3": -3.99, "HSE06-D3": -4.88, "ωB97M-V": -5.15}, {"member": "fluorinated monoclinic ZrO₂(001), with 7.5 bridging F per nm²", "note": "0.9 per nm²; Hf bonded to the surface's O at 2.17 Å; its class is unchecked against measurements", "r²SCAN+rVV10": -3.32, "rev-vdW-DF2": -2.66, "RPBE-D3": -2.52, "HSE06-D3": -3.39, "ωB97M-V": -3.65}, {"member": "hydroxylated monoclinic ZrO₂(001), with 7.5 bridging OH per nm²", "note": "0.9 per nm²; Hf bonded to the surface's O at 2.16 Å; the search also met a lower product of a reaction, at -3.18 eV in r²SCAN+rVV10; its class is unchecked against measurements", "r²SCAN+rVV10": -2.28, "rev-vdW-DF2": -1.67, "RPBE-D3": -1.55, "HSE06-D3": -2.41, "ωB97M-V": -2.63}], "agreement": {"margin": 0.05, "all methods": {"on_each_member's_sign": {"agree": 3, "disagree": 0}, "on_each_pair's_order": {"agree": 3, "disagree": 0}}, "rev-vdW-DF2 against r²SCAN+rVV10": {"on_each_member's_sign": {"agree": 3, "disagree": 0}, "on_each_pair's_order": {"agree": 3, "disagree": 0}, "mean_difference": 0.647, "mean_absolute_difference_as_percent_of_the_mean_size": 18.8, "mean_absolute_difference_in_changes_between_members_as_percent_of_their_mean_size": 2.5}, "RPBE-D3 against r²SCAN+rVV10": {"on_each_member's_sign": {"agree": 3, "disagree": 0}, "on_each_pair's_order": {"agree": 3, "disagree": 0}, "mean_difference": 0.747, "mean_absolute_difference_as_percent_of_the_mean_size": 21.7, "mean_absolute_difference_in_changes_between_members_as_percent_of_their_mean_size": 3.7}, "HSE06-D3 against r²SCAN+rVV10": {"on_each_member's_sign": {"agree": 3, "disagree": 0}, "on_each_pair's_order": {"agree": 3, "disagree": 0}, "mean_difference": -0.127, "mean_absolute_difference_as_percent_of_the_mean_size": 3.7, "mean_absolute_difference_in_changes_between_members_as_percent_of_their_mean_size": 4.5}, "ωB97M-V against r²SCAN+rVV10": {"on_each_member's_sign": {"agree": 3, "disagree": 0}, "on_each_pair's_order": {"agree": 3, "disagree": 0}, "mean_difference": -0.377, "mean_absolute_difference_as_percent_of_the_mean_size": 11.0, "mean_absolute_difference_in_changes_between_members_as_percent_of_their_mean_size": 5.0}}}]}